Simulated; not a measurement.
{"series": "Ta clusters on bare NiSi(010), in the setting Pnma, whose b is the shortest axis", "what_changes": "the number of atoms", "about": "These values are gathered from the members' own records, and the series may have further members that aren't given here. A pair of members is compared in the methods that have both. The methods disagree on it if two put it in opposite orders, each by more than any stated margin, and it's otherwise too close to tell if one is within that margin. Signs are counted likewise. A percentage is null where the mean size is within the margin. Agreement between methods doesn't show that they're right.", "quantities": [{"quantity": "energy per atom over the bulk metal, in eV", "methods_and_checks": ["Slab DFT in our DFT code, on the lowest flat and heaped clusters that a search with learned potentials and DFT found. Each semilocal method relaxed those, and any hybrid's or VASP's values are single points. A positive binding is a gain. One that breaks or much stretches a bond of the slab counts as reacted, and is used only where no other was found, or where most clusters react. A cluster is heaped if an atom sits on top of others, or stands over 1.2 Å above one and clearly further from the slab, so an upright one counts. Any other is called flat, and can be tilted, puckered or even three-dimensional. Either may be a saddle. This method missed our own marks against measurements. In r²SCAN+rVV10, dimers' binding on metals had a median error of 47% (0.09 eV; always guessing the measured median gives 34%), too strong in 6 of 14, with the right sign in 10 of 11 changes over 0.1 eV. Lone atoms' binding, nearly all on metals, had a median error of 26% (0.53 eV; always guessing the measured median gives 15%), too strong in 21 of 26, with the right sign in 48 of 62 changes over 0.1 eV. Whether the flat cluster of six is the lower gave the observed wetting in 50 of 59 pairs, and wrongly said 'wets' in 9 and 'does not wet' in 0, while guessing that metals alone are wetted gets 50. No nitride, silica or passivated face was among these. The search can miss a form's lowest cluster, and the slab, its mesh or a sheet's cell can be too small. A search of twice the effort from another seed, on 25 random pairs whose surface mostly stays intact, ended over 0.1 eV lower for 8 of 129 structures and as much higher for 1 (by at most 1.2 eV, or 11% of that one's binding against free atoms). It found 6 forms that the first hadn't, and missed 3. With a denser mesh (and a metal one layer thicker) or a wider sheet, the binding per atom of 12 clusters of four against free atoms moved by at most 0.09 eV (2%). Heaped less flat moved by at most 0.11 eV (10% of its mean size), but for one case whose new search missed the lowest heap, by 2.0 eV."], "members": [{"member": "2 atoms", "note": "In RPBE a structure is from another search. The surface reacts, and a lower structure may well have been missed.", "r²SCAN+rVV10": 0.05, "RPBE": 0.14}, {"member": "3 atoms", "note": "In RPBE a structure is from another search. The surface reacts, and a lower structure may well have been missed.", "r²SCAN+rVV10": 0.1, "RPBE": 0.2}], "agreement": {"margin": 0.04, "RPBE against r²SCAN+rVV10": {"on_each_member's_sign": {"agree": 2, "disagree": 0}, "on_each_pair's_order": {"agree": 1, "disagree": 0}, "mean_difference": 0.095, "mean_absolute_difference_as_percent_of_the_mean_size": 126.7, "mean_absolute_difference_in_changes_between_members_as_percent_of_their_mean_size": 20.0}}}]}